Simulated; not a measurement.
{"formula": "PtNb8S20", "space_group": "C2/m", "property": "magnetic ground state among collinear orders", "method": {"name": "r²SCAN+rVV10", "program": "dft", "known_error": "On metals with no moment on V to Ni or in an f shell in our tests, it told rightly whether a magnet has a net moment or is an antiferromagnet in 4 of 7, gave moments to 7 of 18 that have no magnetic order, and made weak magnets' moments several times too large. Its competing phases and elements may have used one too. Put on one zero, their energies agreed within 0.13 meV per atom in nine of ten, but about one magnetic run in fifty ended in another state."}, "notes": ["The moments are spins alone, and a site's is that within a sphere whose radius is about 0.4 of its atom's shortest bond.", "A label such as Nb1 counts that element's sites, in the structure's order.", "The values with spin–orbit coupling rest on a further run, with no atom moved and the spins started along c. All the others leave it out."], "caution": "Some of these results are doubtful; see the notes after them.", "structure": {"cell": {"a": 19.456, "b": 3.333, "c": 18.596, "beta": 107.38}, "sites": [["Pt", "2a", 0, 0, 0], ["Nb", "4i", 0.1726, 0, 0.8101], ["Nb", "4i", 0.2267, 0, 0.2789], ["Nb", "4i", 0.3468, 0, 0.558], ["Nb", "4i", 0.4207, 0, 0.0937], ["S", "4i", 0.0189, 0, 0.1306], ["S", "4i", 0.0528, 0, 0.3939], ["S", "4i", 0.0959, 0, 0.5092], ["S", "4i", 0.1212, 0, 0.0081], ["S", "4i", 0.1734, 0, 0.6772], ["S", "4i", 0.245, 0, 0.4281], ["S", "4i", 0.3028, 0, 0.825], ["S", "4i", 0.2929, 0, 0.0874], ["S", "4i", 0.3614, 0, 0.6988], ["S", "4i", 0.427, 0, 0.2294]], "relaxed_in": "r²SCAN+rVV10", "starting_structure": "a guess, made by putting other elements into another crystal's structure, and relaxing or resizing it with learned potentials"}, "values": {"magnetic_order": "antiferromagnetic", "kind_of_order_is_decided_in_this_method": false, "net_moment_μB_per_formula_unit": 0.0, "site_moments_μB": {"Nb1": [0.27, -0.27], "Nb2": [0.04, -0.04], "Nb4": [0.28, -0.28]}, "with_spin_orbit": {"sizes_of_spin_moments_μB": {"Nb": {"from": 0.0, "to": 0.27}}}, "without_it_on_the_same_k_points": {"sizes_of_spin_moments_μB": {"Nb": {"from": 0.0, "to": 0.28}}}, "list_of_orders": [{"order": "the ground state's order (spins opposed in all of the Nb4–Nb4 pairs at 5.31 Å, none of the Nb1–Nb4 pairs at 5.99 Å and none of the Nb1–Nb1 pairs at 11.48 Å)", "energy_meV_per_magnetic_atom": -2.5}, {"order": "spins opposed in all of the Nb4–Nb4 pairs at 5.31 Å, none of the Nb1–Nb4 pairs at 5.99 Å and all of the Nb1–Nb1 pairs at 11.48 Å", "energy_meV_per_magnetic_atom": -2.2}, {"order": "spins opposed in none of the Nb4–Nb4 pairs at 5.31 Å, none of the Nb1–Nb4 pairs at 5.99 Å and all of the Nb1–Nb1 pairs at 11.48 Å", "energy_meV_per_magnetic_atom": -0.2}, {"order": "parallel spins", "energy_meV_per_magnetic_atom": 0}]}, "ground_state": {"method": "r²SCAN+rVV10", "program": "dft", "energy_above_hull_meV_per_atom": 0}, "notes_on_the_results": {"notes": ["By their coarse meshes of k-points, the list's energies can be several meV off.", "The magnetic order is undecided, since the lowest states are too close to rank with confidence. One of them has a net moment of 2.5 μB per formula unit, and the values are for another. Spins are parallel out to 3.35 Å, and opposed in all of the Nb4–Nb4 pairs at 5.30 Å and in none of the Nb1–Nb4 pairs at 5.78 Å. DFT often gives a metal weak moments that the real one lacks, so this one's may not be real.", "This is the lowest state found from 27 collinear starts. The list's distances and energies, per magnetic atom, are from rougher runs with fewer k-points, on the structure relaxed from parallel spins. With the two compared states relaxed and with the full k-points, this state lies 2.0 meV per magnetic atom below parallel spins. The list leaves out further states, from 0.0 up. The atoms that count as magnetic here are half of the Nb."]}}